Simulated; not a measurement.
{"property": "segregation of a dopant, solute or vacancy to a planar fault", "host": "AlSb", "host_structure": "zinc-blende", "fault": "intrinsic stacking fault on (1 1 1)", "guest": "interstitial He, neutral", "series": ["Interstitials at the intrinsic stacking fault on (1 1 1) in zinc-blende AlSb"], "definition": "A segregation energy is that of the cell with the guest at a site, less that with it at the reference, 12.9 Å from the fault's middle. A negative one means that the fault binds the guest. The record is for this charge alone, which needn't be the stable one.", "method": "r²SCAN in VASP 6.6.1, with plane waves and PAW, in a fixed periodic cell of 192 sites, in which the faults lie 29 Å apart and the guest 15.1 Å from its images. The learned potential PET-MAD, which knows no charge, relaxed 24 starts, in the empty spheres and bonds near the fault and far from it. r²SCAN relaxed every atom from 9 starts, among them the potential's lowest forms, shaken and without symmetry. It took the PAW files Sb_GW, Al and He, and our own optimiser moved the atoms. Any Bader charges are critic2's, on VASP's grid, and any moments are within the PAW spheres. The plane waves had a cutoff of 520 eV, with Gaussian smearing of 0.01 eV, and energies are taken to zero width. The k-mesh was 2×2×1, shifted off Γ. Each final structure was run with and without spin, unless it had closed shells and a gap of over 0.4 eV, and the lower state kept. HSE06 and PBEsol repeated the main sites as single points on r²SCAN's structures, at 520 and 520 eV. The structures were scaled by 0.998 for PBEsol, which brings the pure host to that functional's own volume. HSE06 began from r²SCAN's spin, at the one k-point (¼, ¼, ¼) and with a coarser grid for the orbitals, and its energies add r²SCAN's change from those to its own mesh and grid. There is no spin–orbit coupling, and no vibration or temperature. Neighbours are listed out to 3.26 Å, or to 1.22 times the nearest one's distance if that is more. The clean fault's and the perfect crystal's values are from smaller cells, with their own meshes and cutoffs.", "known_errors": "No segregation energy has been checked against a measurement. Wider or longer cells moved ten guests' energies by 0.003 eV (3%) on average, and at most by 0.019. A search with about three times the starts, and harder shakes, changed one of 32 cases drawn at random by over 0.01 eV: an interstitial H, by 0.08. None of those guests had a lone pair. Any checks and tests that are quoted were made in another program, our DFT code, on like cells. On 33 cases in semiconductors, the two programs' segregation energies differed on average by 0.005 eV (2%) in r²SCAN and 0.004 (2%) in HSE06, and at most by 0.04 of 1.5 eV.", "segregation_energy_on_the_lowest_site_found_in_the_fault's_own_layers_eV": {"r2SCAN": -0.131, "HSE06": -0.119, "PBEsol": -0.111}, "agreement": "The methods agree on the sign. They span 0.02, or 17% of their mean size.", "sites": [{"height_ang": 1.64, "segregation_energy_eV": {"r2SCAN": -0.128}, "r2SCAN": {"neighbours_ang": "1 Al at 2.818, 1 Al at 2.823, 1 Al at 2.833, 2 Sb at 2.965, 1 Sb at 2.974, 1 Sb at 3.264, 2 Sb at 3.274", "bader_charge_e": -0.1, "gap_on_a_mesh_that_misses_the_band_edges_eV": 1.64}}, {"height_ang": -1.69, "segregation_energy_eV": {"r2SCAN": 0.612}, "r2SCAN": {"neighbours_ang": "1 Al at 2.282, 1 Sb at 2.499, 3 Sb at 2.826, 3 Al at 2.903", "bader_charge_e": -0.1, "gap_on_a_mesh_that_misses_the_band_edges_eV": 1.63}}, {"height_ang": -1.96, "segregation_energy_eV": {"r2SCAN": -0.131, "HSE06": -0.119, "PBEsol": -0.111}, "r2SCAN": {"neighbours_ang": "1 Al at 2.814, 2 Al at 2.822, 1 Sb at 2.968, 2 Sb at 2.974, 2 Sb at 3.260, 1 Sb at 3.267", "bader_charge_e": -0.1, "gap_on_a_mesh_that_misses_the_band_edges_eV": 1.64}}, {"height_ang": 4.93, "segregation_energy_eV": {"r2SCAN": 0.003}, "r2SCAN": {"neighbours_ang": "1 Al at 2.711, 3 Al at 2.716, 6 Sb at 3.099", "bader_charge_e": -0.1, "gap_on_a_mesh_that_misses_the_band_edges_eV": 1.63}}, {"height_ang": 12.06, "segregation_energy_eV": {"r2SCAN": 0.0}, "r2SCAN": {"neighbours_ang": "4 Al at 2.714, 6 Sb at 3.099", "bader_charge_e": -0.1, "gap_on_a_mesh_that_misses_the_band_edges_eV": 1.63}}, {"height_ang": -12.06, "segregation_energy_eV": {"r2SCAN": 0.187}, "r2SCAN": {"neighbours_ang": "3 Sb at 2.729, 1 Sb at 2.736, 3 Al at 3.090, 3 Al at 3.096", "bader_charge_e": -0.1, "gap_on_a_mesh_that_misses_the_band_edges_eV": 1.63}}, {"height_ang": -12.95, "role": "the reference", "stands_at_eV": 0.0, "r2SCAN": {"neighbours_ang": "4 Al at 2.715, 6 Sb at 3.098", "bader_charge_e": -0.1, "gap_on_a_mesh_that_misses_the_band_edges_eV": 1.63}}, {"height_ang": 12.95, "segregation_energy_eV": {"r2SCAN": 0.187}, "r2SCAN": {"neighbours_ang": "4 Sb at 2.731, 5 Al at 3.093, 1 Al at 3.095", "bader_charge_e": -0.1, "gap_on_a_mesh_that_misses_the_band_edges_eV": 1.63}}], "relaxation_volume_at_the_reference_from_the_cell's_pressure_r2SCAN_ang3": 3.5, "clean_fault_r2SCAN": {"energy_mJ_per_m2": 29.4, "expansion_along_the_normal_ang": 0.032, "volume_for_each_site_ang3": 29.55}, "perfect_crystal_r2SCAN": {"space_group": "F-43m (216)", "unstrained_cell_to_which_the_indices_refer": {"a_ang": 6.181, "b_ang": 6.181, "c_ang": 6.181, "alpha": 90.0, "beta": 90.0, "gamma": 90.0}, "bulk_modulus_at_fixed_shape_and_sites_GPa": 56, "unstrained_gap_on_its_own_denser_mesh_eV": 1.49}, "structures_r2SCAN": {"about": "The atoms are those nearest the guest, in Å from it, with z along the fault's normal.", "cell_ang": [[13.112, -7.57, 0.0], [0.0, 15.14, 0.0], [0.0, 0.0, 28.58]], "at_a_height_of_-1.96_ang": ["He 0.000 0.000 0.000", "Al 2.211 1.276 -1.183", "Al -2.221 1.276 -1.184", "Al -0.005 -2.562 -1.184", "Sb 2.210 1.275 1.517", "Sb -2.219 1.274 1.516", "Sb -0.005 -2.560 1.516", "Sb -0.005 2.519 -2.069", "Sb 2.180 -1.264 -2.069", "Sb -2.189 -1.264 -2.070", "Al -0.005 2.516 2.402", "Al 2.177 -1.263 2.402", "Al -2.188 -1.264 2.402"], "at_the_reference": ["He 0.000 0.000 0.000", "Al 2.215 1.278 -0.905", "Al -0.001 -0.002 2.715", "Al -0.001 -2.560 -0.906", "Al -2.218 1.280 -0.905", "Sb -0.001 2.529 -1.788", "Sb 2.190 1.263 1.789", "Sb -2.191 -1.264 -1.789", "Sb 2.189 -1.266 -1.789", "Sb -2.193 1.263 1.789", "Sb -0.002 -2.532 1.788"]}, "run_times": ["r²SCAN relaxation of the perfect crystal, in VASP (2 atoms): 139 s on 16 vCPUs (AMD EPYC).", "r²SCAN relaxation of a fault, with single points of it and of the perfect crystal, in VASP (16 atoms): 606 s on 32 vCPUs (AMD EPYC).", "a search of a guest's sites and forms on the learned potential PET-MAD (192 atoms): 176 s on 16 vCPUs (AMD EPYC).", "r²SCAN runs of the wide cell without a guest, in VASP, 2 runs (192 atoms): 2,004 to 4,555 s each on 32 vCPUs (AMD EPYC).", "r²SCAN relaxation and single point of a guest at one site, in VASP, 9 runs (193 atoms): 2,894 to 4,644 s each on 32 vCPUs (AMD EPYC, Intel Xeon).", "HSE06 single points on r²SCAN's structures, in VASP, 2 runs (193 atoms): 4,697 to 4,762 s each on 32 vCPUs (AMD EPYC, Intel Xeon).", "PBEsol search for the perfect crystal's volume, in VASP (2 atoms): 26 s on 16 vCPUs (AMD EPYC).", "PBEsol single points on r²SCAN's structures, in VASP, 2 runs (193 atoms): 752 to 1,375 s each on 32 vCPUs (AMD EPYC)."]}